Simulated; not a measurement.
{"formula": "TiPdCu", "space_group": "I4mm", "property": "Bader charges", "method": {"name": "r²SCAN, with Bader's analysis of the density", "program": "our DFT code", "known_error": "In our tests on over 100 crystals, our DFT code's and VASP's mean charges of an element differed by 0.01 e in the median, and by about 0.3 e at most, in perchlorates, where our DFT code's match a calculation with all the electrons."}, "notes": ["A Bader charge is not an oxidation state: in a salt it's usually smaller, and in an alloy it also counts how the atoms share the space.", "Our own script averages the atoms' charges, and gives any maximum of the density on a bond between two like atoms of a non-metal or metalloid to those atoms.", "Electrons between the atoms, as in an electride, count as an atom's unless the density has a maximum there."], "caution": "The crystal's structure or ground state is in some doubt; see the notes after the results.", "values": {"mean_charges_e": {"Ti": 1.49, "Pd": -1.03, "Cu": -0.46}, "mean_basin_volumes_Å3": {"Ti": 9.8, "Pd": 18.7, "Cu": 14.2}}, "structure": {"cell": {"a": 3.236, "c": 8.136}, "sites": [["Ti", "2a", 0, 0, 0], ["Pd", "2a", 0, 0, 0.3342], ["Cu", "2a", 0, 0, 0.6641]], "relaxed_in": "r²SCAN", "starting_structure": "a guess, made by putting other elements into another crystal's structure, and relaxing or resizing it with learned potentials"}, "ground_state": {"method": "r²SCAN", "program": "our DFT code", "energy_above_hull_meV_per_atom": 13, "magnetic_order": "none"}, "notes_on_the_results": {"notes": ["The remaining notes are on the crystal's structure and ground state.", "The crystal lies 13 meV per atom above another structure of this formula, one built by analogy with a form of TiPdSi, in space group Pnma."]}, "run_times": {"this_property": ["Our DFT code, r²SCAN single point with Bader charges (3 atoms, 5,400 k-points): 31 s on 4 vCPUs (AMD EPYC)."]}}